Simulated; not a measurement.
{"material": "P4/nmm BaHCl(101) on R-3m RbTbS₂(10-14)", "family": "junctions of semiconductors and insulators", "design": {"substrate": "RbTbS2", "film": "BaHCl", "fit": 1}, "method": "One abrupt interface between two stoichiometric slabs in vacuum, at 0 K, with the film strained to the substrate. Indices are on the axes of each space group's standard setting. Each crystal was relaxed beforehand in r²SCAN+rVV10 in VASP. The learned potential PET-MAD ranked its faces and endings, and with D3 chose the arrangement, and but for magnetic metals and some other magnets set the film's thinning and inner displacements and each slab's far face, which DFT holds as they are. r²SCAN+rVV10 in our DFT code (PAW, 480 eV, dipole correction) relaxed up to 6 Å on each side of the interface, and the same atoms of each slab alone, for up to three pairs of endings. The values are those of the pair with the highest work of separation less the cost of its two cuts, which is the potential's less what the bare slabs gain in DFT. Band edges are those of the unstrained bulk crystals in HSE06, plus any spin–orbit shift from r²SCAN in VASP, lined up by the atoms' potentials in each slab's middle, and followed to the interface along any field there.", "check_against_measurements": {"summary": "The valence offsets were compared with published measurements on 103 pairs, whatever face was measured, and the conduction offsets on 40, many of them derived from measured gaps. They were 0.91 and 0.93 eV off (root mean square). Half of the valence offsets were within 0.38 eV, but 19 missed by over 1 eV, and the worst by 3.9 eV. Sorted afterwards, those with a face that is said to be made neutral by a partly filled plane, or with a warning of a field, did no better than predicting no change, and those with a gap of over 6 eV were about 1.2 eV off. The work and the dipole are unchecked. About a fifth of the library was added after this comparison: most of its magnets, ordered alloys and semimetals, every crystal of over 24 atoms, and those with Pr, Nd or a noble gas.", "properties": {"valence offset": {"bar": "missed, with a mean error in a change of 0.92 eV, against a bar of 0.35 and 1.76 for predicting no change", "least_change_taken_as_resolved": "0.95 eV"}, "conduction offset": {"bar": "missed, with a mean error in a change of 0.70 eV, against a bar of 0.35 and 1.42 for predicting no change", "least_change_taken_as_resolved": "0.95 eV"}}}, "known_limit": "Where our DFT code holds a lanthanide's 4f shell in the core, it uses pslibrary's PAW files with an added f projector. That projector was set by agreement with VASP, so a repeat in VASP isn't wholly independent.", "warnings": ["The 4f electrons of Tb are held in the core, as for a trivalent atom, by pslibrary's PAW files with an added f projector that was set by agreement with VASP.", "Nothing tests how far the two crystals would react in time, or whether this interface could be grown. Other faces, endings or oxygen contents can give very different values."], "substrate": {"formula": "RbTbS2", "space_group": "R-3m", "lattice_lengths_A": [4.062, 4.062, 22.829], "face": "(10-14)", "cells_in_the_ending": 1, "outer_planes_before_relaxing": "RbTbS, S at 0.4 Å, RbTbS at 3.1 Å", "on_the_relaxed_bare_face": "each element's outermost atom lies at a depth of 0.0 Å for Rb, 0.1 Å for S and 0.5 Å for Tb", "hse06_gap_eV": 3.13, "r2scan_rvv10_gap_without_spin_orbit_coupling_eV": 2.59, "spin_orbit_coupling_included": true, "bare_ionisation_energy_eV": 5.18, "bare_electron_affinity_eV": 2.05}, "film": {"formula": "BaHCl", "space_group": "P4/nmm", "lattice_lengths_A": [4.369, 4.369, 7.188], "face": "(101)", "cells_in_the_ending": 1, "outer_planes_before_relaxing": "Cl, H at 0.6 Å, Ba at 1.3 Å, Ba at 1.7 Å", "on_the_relaxed_bare_face": "each element's outermost atom lies at a depth of 0.0 Å for Cl, 0.4 Å for H and 1.1 Å for Ba", "note": "The lattice lengths are the unstrained crystal's, and the bare levels the strained film's.", "hse06_gap_eV": 4.43, "r2scan_rvv10_gap_without_spin_orbit_coupling_eV": 3.65, "spin_orbit_coupling_included": true, "bare_ionisation_energy_eV": 6.68, "bare_electron_affinity_eV": 2.25}, "fit": "2 cells of BaHCl(101) on 2 of RbTbS₂(10-14), with [10-1] along [1-210], in 72.6 Å² and 116 atoms; the film is strained by +2.3% and −3.4% in the plane and +0.5% along its normal", "values": {"valence_offset_eV": -0.67, "conduction_offset_eV": 0.64, "work_of_separation_J_per_m2": 0.64, "shortest_distance_across_A": 2.3, "interface_dipole_eV": 0.83, "alignment": "straddling (type I), with the lower conduction edge in RbTbS₂ and the higher valence edge in RbTbS₂"}, "standard_errors": {}, "definitions": {"valence_offset_eV": "The film's valence edge less the substrate's.", "conduction_offset_eV": "The film's conduction edge less the substrate's.", "work_of_separation_J_per_m2": "The energy to part the interface into two relaxed slabs, with the film still strained.", "shortest_distance_across_A": "The shortest distance between an atom of the substrate and one of the film.", "interface_dipole_eV": "How far joining raises the film's levels against the substrate's, from where a common vacuum level puts them."}, "search": ["the learned potential PET-MAD, with D3's dispersion, relaxed 32 placings, and has a work of separation of 0.63 J/m² for this one", "RbTbS₂ ends, before relaxing and in one cell of its face, in RbTbS, S at 0.4 Å, RbTbS at 3.1 Å", "BaHCl ends, before relaxing and in one cell of its face, in Cl, H at 0.6 Å, Ba at 1.3 Å, Ba at 1.7 Å", "the potential has no spin, and was given Y in place of Tb"], "other_endings": [], "bonding": "shortest distance across 2.30 Å (H–Tb, the film's atom first); contacts within 1.17 times their covalent radii and 0.7 Å of both atoms' shortest: H–Tb 1.4 per nm² at 2.30 Å, H–Rb 1.4 per nm² at 2.70 Å, Cl–Tb 1.4 per nm² at 2.72 Å, Cl–Rb 1.4 per nm² at 2.95 Å, Ba–S 4.1 per nm² at 3.18–3.66 Å", "structure": {"cell_A": [[8.124, 0.0, 0.0], [0.0, 8.939, 0.0], [0.0, 0.0, 51.84]], "symbols": "S Rb Tb S S Rb Tb S S Rb Tb S S Rb Tb S S Rb Tb S S Rb Tb S S Rb Tb S S Rb Tb S S Rb Tb S S Rb Tb S S Rb Tb S S Rb Tb S S Rb Tb S S Rb Tb S Cl H Ba Ba H Cl Cl H Ba Ba H Cl Cl H Ba Ba H Cl Cl H Ba Ba H Cl Cl H Ba Ba H Cl Cl H Ba Ba H Cl Cl H Ba Ba H Cl Cl H Ba Ba H Cl Cl H Ba Ba H Cl Cl H Ba Ba H Cl", "substrate_atoms": 56, "positions_from_the_learned_potential_A": [[2.03, 0.49, 6.86], [0.01, 6.75, 6.82], [8.12, 2.21, 7.29], [2.03, 4.12, 7.28], [0.0, 2.31, 9.93], [2.03, 8.61, 10.03], [2.03, 4.22, 10.04], [4.06, 6.06, 10.25], [2.03, 4.15, 12.82], [0.0, 1.56, 13.04], [0.0, 6.03, 13.04], [2.03, 7.9, 13.26], [0.0, 6.0, 15.81], [2.03, 3.4, 16.03], [2.03, 7.87, 16.03], [4.06, 0.81, 16.26], [2.03, 7.84, 18.8], [0.0, 5.25, 19.03], [0.0, 0.78, 19.03], [2.03, 2.65, 19.25], [8.12, 0.74, 21.75], [2.06, 7.06, 22.05], [2.04, 2.6, 22.02], [4.05, 4.46, 22.24], [2.02, 2.56, 24.84], [0.08, 8.82, 24.76], [8.12, 4.46, 24.93], [2.06, 6.15, 25.67], [6.09, 0.49, 6.86], [4.07, 6.75, 6.82], [4.06, 2.21, 7.29], [6.09, 4.12, 7.28], [4.06, 2.31, 9.93], [6.09, 8.61, 10.03], [6.09, 4.22, 10.04], [8.12, 6.06, 10.25], [6.09, 4.15, 12.82], [4.06, 1.56, 13.04], [4.06, 6.03, 13.04], [6.09, 7.9, 13.26], [4.06, 6.0, 15.81], [6.09, 3.4, 16.03], [6.09, 7.87, 16.03], [8.12, 0.81, 16.26], [6.09, 7.84, 18.8], [4.06, 5.25, 19.03], [4.06, 0.78, 19.03], [6.09, 2.65, 19.25], [4.06, 0.73, 21.8], [6.07, 7.05, 21.96], [6.08, 2.58, 22.02], [0.01, 4.47, 22.23], [6.09, 2.52, 24.81], [4.04, 8.87, 24.97], [4.07, 4.43, 24.99], [6.06, 6.27, 25.12], [7.51, 6.54, 45.02], [2.66, 6.54, 44.59], [1.29, 4.31, 43.9], [4.95, 6.54, 43.35], [3.72, 4.3, 42.78], [6.84, 4.3, 41.98], [1.7, 6.53, 41.44], [4.82, 6.54, 40.75], [3.59, 4.3, 40.04], [7.19, 6.54, 39.65], [5.94, 4.31, 38.9], [0.97, 4.3, 38.29], [3.89, 6.53, 37.64], [7.04, 6.54, 37.03], [5.8, 4.3, 36.27], [1.25, 6.54, 35.9], [0.01, 4.31, 35.15], [3.16, 4.3, 34.53], [6.09, 6.53, 33.89], [1.11, 6.54, 33.27], [7.99, 4.3, 32.52], [3.46, 6.53, 32.14], [2.26, 4.31, 31.41], [5.33, 4.28, 30.66], [0.26, 6.51, 30.24], [3.4, 6.52, 29.44], [2.23, 4.36, 28.74], [5.75, 6.54, 28.25], [4.37, 4.19, 27.23], [7.66, 4.2, 27.59], [7.51, 2.07, 45.02], [2.66, 2.07, 44.59], [1.29, 8.78, 43.9], [4.95, 2.07, 43.35], [3.72, 8.77, 42.78], [6.84, 8.77, 41.98], [1.7, 2.07, 41.44], [4.82, 2.07, 40.75], [3.59, 8.77, 40.04], [7.19, 2.07, 39.65], [5.94, 8.77, 38.9], [0.97, 8.77, 38.29], [3.89, 2.06, 37.64], [7.04, 2.07, 37.03], [5.8, 8.77, 36.27], [1.25, 2.07, 35.9], [0.01, 8.77, 35.15], [3.16, 8.77, 34.53], [6.09, 2.06, 33.89], [1.11, 2.07, 33.27], [7.99, 8.77, 32.52], [3.43, 2.08, 32.12], [2.25, 8.75, 31.46], [5.33, 8.78, 30.76], [0.29, 2.08, 30.27], [3.33, 2.08, 29.37], [2.19, 8.73, 28.88], [5.7, 2.04, 28.29], [4.41, 8.8, 27.64], [7.62, 8.82, 27.66]], "relaxed_positions_A": [[2.03, 0.49, 6.86], [0.01, 6.75, 6.82], [8.12, 2.21, 7.29], [2.03, 4.12, 7.28], [0.0, 2.31, 9.93], [2.03, 8.61, 10.03], [2.03, 4.22, 10.04], [4.06, 6.06, 10.25], [2.03, 4.15, 12.82], [0.0, 1.56, 13.04], [0.0, 6.03, 13.04], [2.03, 7.9, 13.26], [0.0, 6.0, 15.81], [2.03, 3.4, 16.03], [2.03, 7.87, 16.03], [4.06, 0.81, 16.26], [2.03, 7.84, 18.8], [0.0, 5.25, 19.03], [0.0, 0.78, 19.03], [2.03, 2.65, 19.25], [8.13, 0.74, 21.76], [2.05, 7.08, 22.08], [2.04, 2.6, 22.03], [4.06, 4.47, 22.23], [2.03, 2.58, 24.84], [0.08, 8.84, 24.79], [8.12, 4.48, 24.93], [2.06, 6.18, 25.65], [6.09, 0.49, 6.86], [4.07, 6.75, 6.82], [4.06, 2.21, 7.29], [6.09, 4.12, 7.28], [4.06, 2.31, 9.93], [6.09, 8.61, 10.03], [6.09, 4.22, 10.04], [8.12, 6.06, 10.25], [6.09, 4.15, 12.82], [4.06, 1.56, 13.04], [4.06, 6.03, 13.04], [6.09, 7.9, 13.26], [4.06, 6.0, 15.81], [6.09, 3.4, 16.03], [6.09, 7.87, 16.03], [8.12, 0.81, 16.26], [6.09, 7.84, 18.8], [4.06, 5.25, 19.03], [4.06, 0.78, 19.03], [6.09, 2.65, 19.25], [4.06, 0.73, 21.8], [6.08, 7.07, 21.98], [6.08, 2.59, 22.03], [0.01, 4.48, 22.22], [6.1, 2.54, 24.82], [4.05, 8.89, 25.0], [4.07, 4.45, 24.99], [6.07, 6.29, 25.13], [7.51, 6.54, 45.05], [2.66, 6.54, 44.61], [1.29, 4.31, 43.92], [4.95, 6.54, 43.38], [3.72, 4.3, 42.81], [6.84, 4.3, 42.0], [1.7, 6.54, 41.46], [4.81, 6.54, 40.78], [3.59, 4.3, 40.07], [7.18, 6.54, 39.68], [5.94, 4.31, 38.93], [0.97, 4.31, 38.31], [3.89, 6.53, 37.67], [7.04, 6.54, 37.05], [5.8, 4.3, 36.3], [1.25, 6.54, 35.93], [0.01, 4.31, 35.18], [3.16, 4.31, 34.56], [6.09, 6.53, 33.91], [1.11, 6.54, 33.3], [7.99, 4.3, 32.54], [3.46, 6.53, 32.17], [2.26, 4.32, 31.44], [5.33, 4.29, 30.68], [0.24, 6.51, 30.25], [3.4, 6.53, 29.48], [2.22, 4.35, 28.81], [5.75, 6.55, 28.28], [4.37, 4.2, 27.26], [7.66, 4.21, 27.6], [7.51, 2.08, 45.05], [2.66, 2.07, 44.61], [1.29, 8.78, 43.92], [4.95, 2.07, 43.38], [3.72, 8.77, 42.81], [6.84, 8.77, 42.0], [1.7, 2.07, 41.46], [4.81, 2.07, 40.78], [3.59, 8.77, 40.07], [7.18, 2.07, 39.68], [5.94, 8.78, 38.93], [0.97, 8.78, 38.31], [3.89, 2.06, 37.67], [7.04, 2.07, 37.05], [5.8, 8.77, 36.3], [1.25, 2.07, 35.93], [0.01, 8.78, 35.18], [3.16, 8.78, 34.56], [6.09, 2.06, 33.91], [1.11, 2.07, 33.3], [7.99, 8.77, 32.54], [3.44, 2.08, 32.15], [2.25, 8.76, 31.48], [5.33, 8.78, 30.78], [0.27, 2.09, 30.29], [3.33, 2.08, 29.41], [2.18, 8.73, 28.92], [5.71, 2.05, 28.35], [4.4, 8.81, 27.67], [7.62, 8.82, 27.68]], "largest_force_eV_per_A": 0.067}, "run_times": ["structure search with the learned potential PET-MAD and D3 (116 atoms): 151 s on 16 vCPUs (AMD EPYC).", "r²SCAN+rVV10 potentials and edges of a bulk crystal in our DFT code, 2 runs (4 to 6 atoms): 5 s each on 16 vCPUs (AMD EPYC).", "HSE06 band edges of a bulk crystal in our DFT code (4 atoms): 20 s on 16 vCPUs (AMD EPYC).", "HSE06 band edges of a bulk crystal in our DFT code (6 atoms): 6 s on 16 vCPUs (AMD EPYC).", "r²SCAN+rVV10 relaxation of a slab in our DFT code, 3 runs (56 to 116 atoms): 35 to 148 s each on 16 vCPUs (AMD EPYC).", "r²SCAN+rVV10 single point of a slab in our DFT code, 3 runs (56 to 116 atoms): 30 to 202 s each on 16 vCPUs (AMD EPYC)."]}